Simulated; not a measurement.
{"material": "amorphous Al₇₅Si₁₀Y₁₀Sc₅ oxide", "family": "silicate, aluminate and oxynitride glasses", "design": {"Al": 75, "Mg": 0, "Sr": 0, "La": 0, "Y": 10, "Sc": 5, "Ta": 0, "Ti": 0, "nitrogen": 0}, "nominal_atomic_percent": {"Al": 29.41, "Si": 3.92, "Y": 3.92, "Sc": 1.96, "O": 60.78}, "method": "One small cell of this glass, which a learned potential quenched from the melt. r²SCAN in the DFT code relaxed the atoms without spin, in a cell whose volume the potential had set, and HSE06 was run on the result. A gap lies between a cell's highest filled and lowest empty levels at Γ, so tail and defect states count. The formation energy is from the elements' crystals and O₂ and N₂ molecules, with no correction. The quench is many orders of magnitude faster than any real melt's, and the glass has no hydrogen or pores, so a deposited film may be denser or lighter. This composition may crystallise or unmix when it is really melted.", "check_against_measurements": "None of these values has been checked against measurements.", "atoms_in_the_cell": {"Al": 23, "O": 48, "Sc": 2, "Si": 3, "Y": 3}, "shows_crystalline_order": false, "formation_energy_ev_per_atom": -3.216, "r2scan_gap_ev": 4.436, "hse06_gap_ev": 5.557, "relaxation": {"converged": true, "steps": 4, "energy_change_ev": -0.048, "largest_force_left_ev_per_angstrom": 0.058}, "structure_from_the_learned_potential": {"cubic_cell_side_angstrom": 9.822, "positions_angstrom": {"Al": [[2.975, 6.21, 1.167], [5.249, 8.651, 6.298], [7.966, 5.931, 3.158], [2.706, 9.377, 4.739], [8.524, 2.602, 7.789], [9.573, 2.485, 0.313], [0.331, 8.356, 3.474], [8.271, 3.779, 5.073], [7.182, 4.433, 0.088], [5.028, 0.574, 3.88], [2.427, 3.17, 1.917], [1.147, 4.769, 3.702], [2.639, 1.917, 9.243], [4.987, 1.944, 1.067], [7.271, 2.639, 2.541], [5.231, 4.571, 6.005], [5.278, 1.851, 7.731], [2.712, 9.531, 1.845], [7.682, 6.407, 6.441], [2.422, 6.783, 5.828], [4.08, 9.165, 9.025], [4.989, 4.655, 2.898], [7.441, 8.393, 4.308]], "O": [[4.169, 3.425, 1.939], [4.381, 2.291, 9.174], [5.013, 0.049, 7.568], [5.276, 0.065, 0.367], [9.452, 8.734, 7.726], [8.232, 6.904, 4.861], [6.78, 4.459, 3.076], [4.534, 6.112, 2.032], [1.933, 5.096, 2.134], [1.174, 9.692, 2.656], [8.92, 2.1, 1.872], [9.216, 4.768, 3.867], [6.552, 2.996, 0.885], [1.942, 5.184, 5.199], [1.313, 0.615, 5.388], [8.622, 3.69, 9.186], [2.503, 0.11, 8.84], [3.894, 9.203, 3.148], [9.258, 3.058, 6.316], [7.748, 8.196, 0.435], [8.011, 5.665, 1.129], [6.078, 9.361, 4.87], [7.007, 4.798, 5.954], [2.022, 2.271, 7.6], [3.032, 8.037, 0.967], [4.763, 3.014, 6.593], [4.855, 7.564, 8.93], [3.649, 8.175, 5.802], [8.815, 9.391, 3.986], [9.438, 7.151, 2.402], [4.391, 4.484, 4.504], [3.768, 1.074, 4.948], [3.33, 5.501, 9.434], [6.022, 5.221, 8.886], [1.454, 2.877, 0.43], [5.872, 1.447, 2.666], [6.694, 7.817, 6.88], [1.626, 7.839, 4.517], [4.361, 5.812, 6.944], [1.657, 7.111, 7.358], [7.016, 1.706, 7.766], [6.825, 7.388, 3.0], [0.285, 7.027, 9.683], [3.121, 1.348, 1.339], [1.543, 2.963, 3.509], [7.962, 2.316, 4.174], [9.395, 1.314, 8.757], [8.935, 6.153, 7.568]], "Sc": [[1.027, 0.482, 7.421], [9.769, 1.389, 3.717]], "Si": [[0.221, 7.214, 8.031], [8.84, 7.07, 0.862], [4.597, 5.959, 8.569]], "Y": [[2.693, 2.896, 5.635], [7.456, 9.414, 8.467], [5.516, 7.964, 1.458]]}}, "structure_relaxed_by_dft": {"cubic_cell_side_angstrom": 9.822, "positions_angstrom": {"Al": [[2.968, 6.204, 1.158], [5.25, 8.653, 6.306], [7.956, 5.926, 3.164], [2.701, 9.377, 4.736], [8.534, 2.622, 7.775], [9.582, 2.502, 0.299], [0.333, 8.356, 3.467], [8.273, 3.772, 5.071], [7.171, 4.435, 0.084], [5.021, 0.581, 3.883], [2.421, 3.16, 1.928], [1.143, 4.768, 3.698], [2.648, 1.915, 9.241], [4.979, 1.949, 1.067], [7.271, 2.642, 2.535], [5.239, 4.567, 6.006], [5.278, 1.864, 7.738], [2.714, 9.521, 1.842], [7.688, 6.41, 6.444], [2.415, 6.776, 5.821], [4.085, 9.165, 9.024], [4.986, 4.66, 2.9], [7.441, 8.396, 4.304]], "O": [[4.16, 3.422, 1.956], [4.38, 2.299, 9.178], [5.024, 0.059, 7.568], [5.273, 0.068, 0.371], [9.434, 8.723, 7.744], [8.241, 6.921, 4.869], [6.774, 4.453, 3.089], [4.53, 6.108, 2.024], [1.936, 5.087, 2.136], [1.18, 9.695, 2.662], [8.925, 2.119, 1.865], [9.209, 4.772, 3.871], [6.546, 3.0, 0.888], [1.921, 5.182, 5.204], [1.303, 0.604, 5.401], [8.609, 3.694, 9.179], [2.506, 0.104, 8.849], [3.905, 9.198, 3.145], [9.272, 3.059, 6.299], [7.755, 8.176, 0.429], [7.999, 5.663, 1.134], [6.075, 9.365, 4.874], [7.016, 4.795, 5.964], [2.037, 2.234, 7.593], [3.028, 8.03, 0.96], [4.758, 3.018, 6.597], [4.861, 7.568, 8.919], [3.646, 8.178, 5.807], [8.821, 9.394, 3.981], [9.436, 7.148, 2.397], [4.407, 4.486, 4.508], [3.755, 1.07, 4.947], [3.331, 5.499, 9.426], [6.013, 5.22, 8.888], [1.464, 2.884, 0.422], [5.868, 1.449, 2.665], [6.7, 7.821, 6.886], [1.628, 7.836, 4.505], [4.364, 5.804, 6.941], [1.65, 7.134, 7.352], [7.019, 1.736, 7.771], [6.825, 7.386, 3.002], [0.291, 7.02, 9.68], [3.117, 1.343, 1.339], [1.525, 2.954, 3.517], [7.967, 2.311, 4.165], [9.413, 1.337, 8.73], [8.937, 6.142, 7.566]], "Sc": [[1.048, 0.465, 7.421], [9.77, 1.389, 3.728]], "Si": [[0.215, 7.21, 8.033], [8.846, 7.052, 0.859], [4.598, 5.965, 8.564]], "Y": [[2.697, 2.905, 5.647], [7.451, 9.418, 8.482], [5.508, 7.954, 1.463]]}}, "run_times": ["a learned potential's quench at 7 K/ps in LAMMPS, 4 melts to a run, 4 runs (398 to 403 atoms): 2,789 to 3,790 s each on 4 vCPUs (AMD EPYC, Intel Xeon).", "a learned potential's quench of 6 small cells in LAMMPS (79 atoms): 315 s on 4 vCPUs (AMD EPYC).", "r²SCAN relaxation, 6 runs (79 atoms): 10 to 28 s each on 16 vCPUs (AMD EPYC, Intel Xeon).", "r²SCAN single point, 6 runs (79 atoms): 5 to 12 s each on 16 vCPUs (AMD EPYC, Intel Xeon).", "HSE06 single point, 6 runs (79 atoms): 11 to 34 s each on 16 vCPUs (AMD EPYC, Intel Xeon)."]}